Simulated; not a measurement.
{"formula": "La4Te3S4", "space_group": "C2/m", "property": "orbital make-up of the electronic states", "method": {"name": "r²SCAN+rVV10, with Löwdin's projections of the states", "program": "our DFT code", "known_error": "In our tests on 61 crystals, our DFT code and VASP agreed within 0.05 eV on a centre and 1 point on a share nine times in ten, but another choice of orbitals often changes a share by 10 to 60% of itself, and typically moves a centre by 0.1 eV, or by 0.3 for an early metal's d and 0.7 for a metal's p."}, "notes": ["Our DFT code projects the states on free atoms' orbitals, made orthogonal by Löwdin's method, and our own script averages over energy, so counts and shares are approximate.", "A shell's centre is the mean energy of the middle 80% of its filled states, over all its element's atoms, and its marks are the means around their 10% and 90% points. Its count includes its share of the bonds, so a formally empty shell has one too.", "Energies are from the valence-band top, and states are counted down to −12 eV, or −17 for La 5d, Te 5s, Te 5p and S 3p. A shell may have gaps between its marks, so its centre is a mean and needn't be a level. Weight in a distant band can pull a mark far out, and the centre too.", "The shares of the highest filled and the lowest empty state are means over any states that are degenerate with them. Those within 0.3 eV can differ, since a flatter band nearby can outweigh that state.", "The rest of the states lies in shells that aren't named, such as most elements' outer s, or in no orbital, as between the atoms. Most metals' empty p shells aren't projected on, so their neighbours' counts and shares take in part of that weight.", "The d shell of La is wide enough to take in part of the neighbours' states, so its weight in the filled states can be too high.", "The f shell of La is empty in the free atom, so its count is mixed in from other states, and its weight in the filled states depends much on the projection.", "r²SCAN puts the empty f levels of La too low, so their share of the lowest empty states can be too high.", "These states are calculated without spin–orbit coupling, which would split Te 5p.", "The remaining notes are on the crystal's structure and ground state.", "The gap in r²SCAN+rVV10 is typically 20 to 30% too narrow, by our tests."], "values": {"filled_shells": {"La 5d": {"electrons_per_atom": 1.8, "centre_eV": null, "lower_mark_eV": null, "upper_mark_eV": -0.8}, "La 4f": {"electrons_per_atom": 0.2, "centre_eV": -1.18, "lower_mark_eV": -4.2, "upper_mark_eV": -0.3}, "Te 5s": {"electrons_per_atom": 1.8, "centre_eV": -9.81, "lower_mark_eV": -11.4, "upper_mark_eV": -8.2}, "Te 5p": {"electrons_per_atom": 4.4, "centre_eV": -1.4, "lower_mark_eV": -3.1, "upper_mark_eV": -0.2}, "S 3p": {"electrons_per_atom": 4.7, "centre_eV": -1.88, "lower_mark_eV": -2.9, "upper_mark_eV": -0.7}}, "shares_within_0.3_eV_of_the_valence_band_top_percent": {"Te 5p": 72, "S 3p": 14, "La 5d": 9, "La 4f": 3, "the rest": 2}, "shares_within_0.3_eV_of_the_conduction_band_bottom_percent": {"Te 5p": 63, "La 5d": 20, "La 4f": 7, "S 3p": 1, "Te 5s": 1, "the rest": 7}, "shares_of_the_highest_filled_state_percent": {"Te 5p": 80, "S 3p": 8, "La 5d": 6, "La 4f": 4, "Te 5s": 1, "the rest": 1}, "shares_of_the_lowest_empty_state_percent": {"Te 5p": 59, "La 5d": 21, "La 4f": 8, "Te 5s": 2, "S 3p": 1, "the rest": 9}}, "structure": {"cell": {"a": 7.026, "b": 14.578, "c": 7.009, "beta": 100.59}, "sites": [["La", "8j", 0.2425, 0.3416, 0.7464], ["Te", "2a", 0, 0, 0], ["Te", "4i", 0.3696, 0, 0.6298], ["S", "4g", 0, 0.2759, 0], ["S", "4h", 0, 0.2184, 0.5]], "relaxed_in": "r²SCAN+rVV10", "starting_structure": "a guess, made by putting other elements into another crystal's structure, and relaxing or resizing it with learned potentials"}, "ground_state": {"method": "r²SCAN+rVV10", "program": "our DFT code", "energy_above_hull_meV_per_atom": 28, "magnetic_order": "none"}, "notes_on_the_results": {"notes": ["Part of La 5d lies far down, among the s bands, which pull its lower mark down to −10.8 eV, and can pull its centre too, which comes out at −2.87 eV, so neither is given as a value."]}, "run_times": {"this_property": ["Our DFT code, r²SCAN+rVV10 single point with density of states (11 atoms, 4×4×4 k-mesh, 648-point k-mesh for the density of states): 32 s on 16 vCPUs (AMD EPYC)."]}}